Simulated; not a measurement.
{"series": "On bare MnO(100), a reagent converts the oxide: one Mn atom leaves with Cl ligands, and the rest of the reagent stays", "what_changes": "the reagent", "about": "These values are gathered from the members' own records, and the series may have further members that aren't given here. A pair of members is compared in the methods that have both. The methods disagree on it if two put it in opposite orders, each by more than any stated margin, and it's otherwise too close to tell if one is within that margin. Signs are counted likewise. A percentage is null where the mean size is within the margin. Agreement between methods doesn't show that they're right.", "quantities": [{"quantity": "the energy of the conversion, in eV", "methods_and_checks": ["A model of a step in thermal atomic layer etching. Materials and reagents are varied systematically, so this pair needn't be a known or workable etch. Each value is the energy of its equation's right side less the left, so a large positive one is a very unfavourable step. What isn't in square brackets is a gas. Each gas is the one written molecule, though some would condense or form dimers, as those of Al and Ga do strongly. A conversion counts from the free reagent and the bare surface, so it includes the binding of all that stays. The merely adsorbed reagent may lie far lower, so a negative value doesn't show that the oxide is etched. Plane-wave PAW DFT, with no zero-point terms. Learned potentials proposed the structures, r²SCAN+rVV10 converged them, and any other method is a single point on those. RPBE has no dispersion term, so can put a state that dispersion binds, as it does a large adsorbed molecule, far too high. This sort of step hasn't been checked against measurements on surfaces. With two or more ligands on the atom, one search alone can miss a far lower form. "], "members": [{"member": "AlCl₃", "note": "[surface] + AlCl₃ → [converted surface, 1 Cl] + MnCl₂. HSE06-D3(BJ) is less sure here.", "r²SCAN+rVV10": -1.1, "HSE06-D3(BJ)": -1.24, "rev-vdW-DF2": -1.13, "RPBE": -1.09, "ωB97M-V": -1.11}, {"member": "BCl₃", "note": "[surface] + BCl₃ → [converted surface, 1 Cl] + MnCl₂. HSE06-D3(BJ) is less sure here.", "r²SCAN+rVV10": -1.24, "HSE06-D3(BJ)": -1.07, "rev-vdW-DF2": -1.67, "RPBE": -1.65, "ωB97M-V": -0.79}, {"member": "SiCl₄", "note": "[surface] + SiCl₄ → [converted surface, 2 Cl] + MnCl₂. HSE06-D3(BJ) is less sure here.", "r²SCAN+rVV10": -1.89, "HSE06-D3(BJ)": -2.17, "rev-vdW-DF2": -2.06, "RPBE": -1.8, "ωB97M-V": -1.56}], "agreement": {"margin": 0.03, "all methods but RPBE": {"on_each_member's_sign": {"agree": 3, "disagree": 0}, "on_each_pair's_order": {"agree": 2, "disagree": 1}}, "all methods": {"on_each_member's_sign": {"agree": 3, "disagree": 0}, "on_each_pair's_order": {"agree": 2, "disagree": 1}}, "HSE06-D3(BJ) against r²SCAN+rVV10": {"on_each_member's_sign": {"agree": 3, "disagree": 0}, "on_each_pair's_order": {"agree": 2, "disagree": 1}, "mean_difference": -0.0833, "mean_absolute_difference_as_percent_of_the_mean_size": 13.9, "mean_absolute_difference_in_changes_between_members_as_percent_of_their_mean_size": 57.0}, "rev-vdW-DF2 against r²SCAN+rVV10": {"on_each_member's_sign": {"agree": 3, "disagree": 0}, "on_each_pair's_order": {"agree": 3, "disagree": 0}, "mean_difference": -0.21, "mean_absolute_difference_as_percent_of_the_mean_size": 14.9, "mean_absolute_difference_in_changes_between_members_as_percent_of_their_mean_size": 50.6}, "ωB97M-V against r²SCAN+rVV10": {"on_each_member's_sign": {"agree": 3, "disagree": 0}, "on_each_pair's_order": {"agree": 2, "disagree": 1}, "mean_difference": 0.257, "mean_absolute_difference_as_percent_of_the_mean_size": 18.7, "mean_absolute_difference_in_changes_between_members_as_percent_of_their_mean_size": 58.2}, "RPBE against r²SCAN+rVV10": {"on_each_member's_sign": {"agree": 3, "disagree": 0}, "on_each_pair's_order": {"agree": 3, "disagree": 0}, "mean_difference": -0.103, "mean_absolute_difference_as_percent_of_the_mean_size": 12.1, "mean_absolute_difference_in_changes_between_members_as_percent_of_their_mean_size": 63.3}}}]}